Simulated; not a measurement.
{"film": "amorphous In–Ga oxide (In:Ga = 3:1)", "defect": "one added F", "series": "Added F atoms in amorphous In–Ga oxide (In:Ga = 3:1), from site to site", "method": "Plane-wave PAW DFT in our DFT code, at the one k-point (¼, ¼, ¼) and at the film's own fixed lattice. r²SCAN found the structures, with the middle of a smooth cutoff at 330 eV in the searches and then at 540 eV. HSE06, DD-PBE0 and HISS are single points at those structures, at 510 eV. DD-PBE0 has 1/ε∞ = 0.255 of exact exchange, by the film's calculated ε∞, and HISS is a double range-separated hybrid. An even number of electrons was relaxed without spin, and then tested for a lower magnetic state in r²SCAN, but not in the hybrids. \"HSE06, relaxed\" is no single point, but has each structure converged again in HSE06. At each charge DFT relaxed starting structures about the site. Where a first round of those gave a form of the wanted sort, with an even number of electrons, a learned potential proposed more. The lowest form of that sort was taken, which needn't be the lowest in the cell. Where hops were searched, it then settled, step by step, into any lower minimum that it reaches with its charge kept, either over less than 0.2 eV or, if that minimum is no hop away, by a way no higher than its lowest hop. The film wasn't annealed about it. Only the ion F⁻ was searched, between the film's atoms or in the place of an O that it pushes out. The first starts lay within about 3.5 Å of the chosen O, and were followed wherever they relaxed to. A hop moves the defect by over 1.5 Å, or changes which anions are bonded to each other. It keeps its charge all the way, and in r²SCAN has a barrier back of at least 0.15 eV. Ways on which the charge leaves for a band weren't aimed at, and don't count. A move of under 2.5 Å counts only if the ion both loses a metal and gains one. Changing places with an O was hardly searched. A hop may only cross the void that it's in, and leaving that can take several times as much, so the lowest doesn't show how mobile it is. A hop's barrier is r²SCAN's highest saddle over the start, with no zero-point energy or correction for images. Where it has several, those within 0.1 eV of that one were tested too, and some lower ones, as where its prefactor is large. Its rate adds the waiting time over any of them that lengthens the wait by a quarter or more in some method. An untested one may still be the slowest. A rate is along that one way, and counts no time in any minimum but the start. A hop's end may fall further. A single hop may be undone, so these aren't the activation energies of diffusion. Climbing-image nudged elastic bands (NEBs) ran towards the likeliest neighbouring minima. A saddle was sought at each hump, and any that converged was relaxed down both sides, until saddles, or NEBs with no hump, joined the two ends, or a few rounds had run. The lowest hops found are given, with each sort of end in turn. Rates are from harmonic transition-state theory with quantum modes and no thermal expansion, times Skodje and Truhlar's tunnelling factor for a parabolic barrier. A prefactor is one saddle's rate divided by exp(−barrier/kT), so it includes the zero-point energy, which the barrier leaves out. Every method's rate has r²SCAN's prefactor, in which any other mode within 15 cm⁻¹ of zero counts as 15. The modes are the whole cell's, at the lower cutoff. Structures and charges are r²SCAN's. A way that was still unjoined after a few rounds of NEBs was dropped, unless those put it under every joined hop, in which case more were run. In, Ga and Zn count as bonded to O, F or N within 2.65, 2.35 and 2.5 Å, and to Cl within 0.35 more. Two anions are bonded within 2.1 Å, or 2.3 with Cl. A metal's count of O leaves out an added O₂. Its bond to O is broken or made if it passes that length by 0.15 Å on both sides.", "film's_making": "The film is modelled by 8 cubic, periodic and stoichiometric cells of 180 atoms, with no surface and no hydrogen of their own. A learned potential cooled each from a melt, at 10 K/ps from 1,900 to 700 K, at no pressure. r²SCAN relaxed the cells to zero pressure, though a cube keeps a shear stress of about 1 GPa, and aged them: it put a vacancy (neutral, and +2) or a proton at each O, or a hydride beside each metal atom, relaxed, undid that and relaxed again, and kept any form that was over 0.04 eV lower with no O–O or metal–metal bond. A wider search can still find lower ones. A sputtered or ALD film isn't made so, and its structure may differ.", "known_errors": "At 14 sites of seven such defects in two compositions, r²SCAN's search was repeated with about twice the starts and paths. Two, of F and Cl in an O's place, found lower starts and hadn't ended. Of the others' 14 lowest barriers, eight stayed within 0.05 eV, and six fell, by 3 to 23%, so a lower hop is often missed. Converged again in cells four times as large, in r²SCAN at the lower cutoff, 13 barriers moved by 0.06 eV (root mean square; 4% of their mean), and one of them by about 20%. Another, which moves 26 atoms, didn't converge there. At the same structures, 94 r²SCAN barriers, none of them O₂'s, differed in VASP by 0.05 eV (root mean square; 4% of their mean), and the oxide ion's by 9%. Against the RPA at the same structures, 131 barriers of F, Cl, N₂ and the oxide ion differed by 8% in r²SCAN, 4% in HSE06, 5% in DD-PBE0 and 14% in HISS (root mean squares, over their mean of 1.3 eV). These defects' prefactors weren't tested, and nor was the harmonic approximation.", "lab_check": "We know of no measured barrier or rate that is surely this defect's, so these values are unchecked.", "cell": {"atoms": "In54 Ga18 O108", "side_Å": 13.36, "film's_density_g/cm³": 6.51}, "site": "cell 2, site 144, an O that was chosen at random, apart from its cell's others", "charges": [{"charge": "−1", "start": {"it_is": "a fluoride ion", "its_anions": [{"atom": "F", "its_metals_(and_how_many_O_each_has)": "In at 2.07 Å (4 O), In at 2.08 Å (6 O)", "Bader_charge_e": -0.78}]}, "search": "21 relaxations at neighbouring places, 28 NEBs and 33 saddles, some of which may be the same", "hops": [{"hop": "F moves to another place", "its_move_Å": 3.21, "its_metals": {"kept": "none", "lost": "In2", "gained": "In2"}, "saddles_on_the_way": 1, "film's_change": {"furthest_move": "F by 3.21 Å", "move_over_0.5_Å": "1 F and 3 O", "bonds_broken": "2 In–O", "bonds_made": "1 Ga–O"}, "saddle": {"its_unstable_mode_moves_most": "F", "its_anions": [{"atom": "F", "its_metals_(and_how_many_O_each_has)": "In at 2.28 Å (5 O), In at 2.49 Å (5 O), In at 2.55 Å (5 O)", "Bader_charge_e": -0.83}], "atoms_within_3.5_Å_of_the_moving_F_xyz": "F 0.00 0.00 0.00; In 0.14 0.01 2.28; In -2.39 -0.69 0.04; O 1.79 1.15 1.39; In 0.82 2.41 0.00; O -1.14 -2.26 -0.51; O -1.83 0.48 1.79; O 0.66 1.60 -1.95; In -0.17 -1.63 -2.27; In 2.41 0.44 -1.78; O -2.05 -0.47 -2.28; O -0.33 -2.04 2.40; In 0.21 -3.20 0.71; O 1.92 -1.60 -2.14; O -1.17 3.08 0.28; O 2.21 -2.37 1.20", "imaginary_wavenumber_cm⁻¹": 90}, "end": {"it_is": "a fluoride ion", "its_anions": [{"atom": "F", "its_metals_(and_how_many_O_each_has)": "In at 2.30 Å (5 O), In at 2.42 Å (5 O)", "Bader_charge_e": -0.83}]}, "end_over_the_start_eV": {"r²SCAN": 0.75, "HSE06": 0.89, "DD-PBE0": 0.9, "HISS": 1.14, "HSE06, relaxed": 0.92}, "barrier_eV": {"r²SCAN": 1.27, "HSE06": 1.41, "DD-PBE0": 1.42, "HISS": 1.68, "HSE06, relaxed": 1.42}, "barrier's_range_across_methods": {"eV": 0.41, "percent_of_their_mean": 28}, "zero-point_change_eV": -0.06, "rates": {"100 °C": {"prefactor_THz": 50.0, "log10_of_the_rate_per_second": {"r²SCAN": -3.5, "HSE06": -5.3, "DD-PBE0": -5.5, "HISS": -8.9, "HSE06, relaxed": -5.4}, "range_in_decades": 5.5}, "250 °C": {"prefactor_THz": 40.0, "log10_of_the_rate_per_second": {"r²SCAN": 1.4, "HSE06": 0.0, "DD-PBE0": -0.1, "HISS": -2.5, "HSE06, relaxed": 0.0}, "range_in_decades": 3.9}, "400 °C": {"prefactor_THz": 37.0, "log10_of_the_rate_per_second": {"r²SCAN": 4.1, "HSE06": 3.0, "DD-PBE0": 2.9, "HISS": 1.0, "HSE06, relaxed": 3.0}, "range_in_decades": 3.0}}}, {"hop": "F moves to another place", "its_move_Å": 3.3, "its_metals": {"kept": "none", "lost": "In2", "gained": "In4"}, "saddles_on_the_way": 1, "film's_change": {"furthest_move": "F by 3.30 Å", "move_over_0.5_Å": "1 F, 1 In and 1 O", "bonds_made": "1 In–O"}, "saddle": {"its_unstable_mode_moves_most": "F", "its_anions": [{"atom": "F", "its_metals_(and_how_many_O_each_has)": "In at 2.08 Å (5 O), In at 2.10 Å (5 O), In at 2.10 Å (5 O)", "Bader_charge_e": -0.78}], "atoms_within_3.5_Å_of_the_moving_F_xyz": "F 0.00 0.00 0.00; In 0.70 -1.59 1.14; In 1.37 0.99 -1.25; In -1.61 0.84 1.05; O -0.73 1.86 -1.16; O -1.46 -1.43 1.16; O 2.15 -0.98 -0.58; O 0.76 -0.12 2.75; O 2.30 1.90 0.53; O -0.70 2.31 2.17; O 1.08 0.01 -3.11; In -2.00 -2.77 -0.44", "imaginary_wavenumber_cm⁻¹": 123}, "end": {"it_is": "a fluoride ion", "its_anions": [{"atom": "F", "its_metals_(and_how_many_O_each_has)": "In at 2.13 Å (5 O), In at 2.16 Å (5 O), In at 2.21 Å (5 O), In at 2.38 Å (6 O)", "Bader_charge_e": -0.8}]}, "end_over_the_start_eV": {"r²SCAN": 1.03, "HSE06": 1.13, "DD-PBE0": 1.12, "HISS": 1.19, "HSE06, relaxed": 1.11}, "barrier_eV": {"r²SCAN": 1.58, "HSE06": 1.68, "DD-PBE0": 1.69, "HISS": 1.84, "HSE06, relaxed": 1.69}, "barrier's_range_across_methods": {"eV": 0.27, "percent_of_their_mean": 16}, "zero-point_change_eV": -0.02, "rates": {"100 °C": {"prefactor_THz": 1.8, "log10_of_the_rate_per_second": {"r²SCAN": -9.1, "HSE06": -10.5, "DD-PBE0": -10.5, "HISS": -12.7, "HSE06, relaxed": -10.6}, "range_in_decades": 3.6}, "250 °C": {"prefactor_THz": 1.6, "log10_of_the_rate_per_second": {"r²SCAN": -3.0, "HSE06": -4.0, "DD-PBE0": -4.0, "HISS": -5.6, "HSE06, relaxed": -4.1}, "range_in_decades": 2.6}, "400 °C": {"prefactor_THz": 1.5, "log10_of_the_rate_per_second": {"r²SCAN": 0.4, "HSE06": -0.4, "DD-PBE0": -0.4, "HISS": -1.6, "HSE06, relaxed": -0.5}, "range_in_decades": 2.0}}}], "barriers_of_the_other_hops_that_were_found,_in_r²SCAN_at_the_lower_cutoff_eV": [1.62, 1.72, 1.86, 1.88, 2.04]}], "note_on_the_runs": "A run of rough relaxations has up to four, with the time of all and the steps of the longest.", "run_times": ["rough r²SCAN relaxations of a search, in our DFT code, 6 runs (181 atoms): 470 to 2,091 s each on 4 vCPUs (Intel Xeon).", "rough r²SCAN bands, with their saddles and descents, in our DFT code, 28 runs (181 atoms): 752 to 10,695 s each on 4 vCPUs (AMD EPYC, Intel Xeon).", "r²SCAN saddle search and single point, in our DFT code, 2 runs (181 atoms): 278 to 672 s each on 8 vCPUs (AMD EPYC, Intel Xeon).", "single points in HSE06, DD-PBE0, HISS, with the search for lower states, in our DFT code, 4 runs (181 atoms): 40 to 60 s each on one H100.", "HSE06 saddle search and single point, in our DFT code, 2 runs (181 atoms): 33 to 41 s each on one H100.", "r²SCAN relaxation and single point, in our DFT code, 2 runs (181 atoms): 243 to 289 s each on 8 vCPUs (AMD EPYC, Intel Xeon).", "HSE06 relaxation and single point, in our DFT code, 2 runs (181 atoms): 24 to 31 s each on one H100.", "the whole cell's rough r²SCAN force constants, by finite differences, in our DFT code, 3 runs (181 atoms): 244 to 265 s each on one H100."]}